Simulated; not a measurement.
{"series": "Adsorption of the compounds MEt3 on bare β-Ga₂O₃(010)", "what_changes": "the central atom M", "about": "These values are gathered from the members' own records, and the series may have further members that aren't given here. A pair of members is compared in the methods that have both. The methods disagree on it if two put it in opposite orders, each by more than any stated margin, and it's otherwise too close to tell if one is within that margin. Signs are counted likewise. A percentage is null where the mean size is within the margin. Agreement between methods doesn't show that they're right.", "quantities": [{"quantity": "adsorption energy, in eV", "methods_and_checks": ["Plane-wave PAW DFT, with one adsorbate in a periodic slab's cell. A learned potential proposed the poses, r²SCAN+rVV10 relaxed the best, and the other functionals took its lowest structure, which they relaxed again on metals and left as it was elsewhere, so another form may be lower in them. Each value is for the lowest structure found in which the adsorbate stays whole, counted from the clean slab and the free adsorbate, and is negative for binding. A member that reacted in every start, or in effect in its lowest structure, is missing. Reactions weren't searched for and no barrier was calculated, so a member with no remark on a lower product may be only metastable too. Members can also differ in their cell, as each one's coverage shows, and unlike surfaces in their slab's thickness and in how fully they're ended."], "members": [{"member": "AlEt3", "note": "0.7 per nm²; Al bonded to the surface's O at 1.79 Å, with 1 Al–C bond much stretched; counted from a metastable form of the clean slab; counted from the monomer, though its vapour can be largely dimers; the search also met a lower product of a reaction, at -5.26 eV in r²SCAN+rVV10; its class is unchecked against measurements; its own record has a doubt", "r²SCAN+rVV10": -3.33, "rev-vdW-DF2": -2.75, "RPBE-D3": -2.47, "HSE06-D3": -3.34, "ωB97M-V": -3.35}, {"member": "GaEt3", "note": "0.7 per nm²; Ga bonded to the surface's O at 2.02 Å; counted from a metastable form of the clean slab; the search also met a lower product of a reaction, at -3.91 eV in r²SCAN+rVV10; its class is unchecked against measurements", "r²SCAN+rVV10": -2.25, "rev-vdW-DF2": -1.72, "RPBE-D3": -1.48, "HSE06-D3": -2.2, "ωB97M-V": -2.18}, {"member": "InEt3", "note": "0.7 per nm²; C bonded to the surface's Ga at 1.98 Å, with 1 In–C bond much stretched, with 1 Ga–O bond of the slab opened; counted from a metastable form of the clean slab; the search also met a lower product of a reaction, at -4.00 eV in r²SCAN+rVV10; its class is unchecked against measurements; its own record has a doubt", "rev-vdW-DF2": -2.3, "RPBE-D3": -2.16, "HSE06-D3": -2.57, "ωB97M-V": -2.52}]}]}